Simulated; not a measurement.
{"film": "amorphous In–Ga oxide (In:Ga = 1:2)", "defect": "one added Cl", "method": "Plane-wave PAW DFT in our DFT code, at the one k-point (¼, ¼, ¼) and at the film's own fixed lattice. r²SCAN found the structures, with the middle of a smooth cutoff at 330 eV in the searches and then at 540 eV. HSE06, DD-PBE0 and HISS are single points at those structures, at 510 eV. DD-PBE0 has 1/ε∞ = 0.284 of exact exchange, by the film's calculated ε∞, and HISS is a double range-separated hybrid. An even number of electrons was relaxed without spin, and then tested for a lower magnetic state in r²SCAN, but not in the hybrids. \"HSE06, relaxed\" is no single point, but has each structure converged again in HSE06. At each charge DFT relaxed starting structures about the site. Where a first round of those gave a form of the wanted sort, with an even number of electrons, a learned potential proposed more. The lowest form of that sort was taken, which needn't be the lowest in the cell. Where hops were searched, it then settled, step by step, into any lower minimum that it reaches with its charge kept, either over less than 0.2 eV or, if that minimum is no hop away, by a way no higher than its lowest hop. The film wasn't annealed about it. Only the ion Cl⁻ was searched, between the film's atoms or in the place of an O that it pushes out. The first starts lay within about 3.5 Å of the chosen O, and were followed wherever they relaxed to. A hop moves the defect by over 1.5 Å, or changes which anions are bonded to each other. It keeps its charge all the way, and in r²SCAN has a barrier back of at least 0.15 eV. Ways on which the charge leaves for a band weren't aimed at, and don't count. A move of under 2.5 Å counts only if the ion both loses a metal and gains one. Changing places with an O was hardly searched. A hop may only cross the void that it's in, and leaving that can take several times as much, so the lowest doesn't show how mobile it is. A hop's barrier is r²SCAN's highest saddle over the start, with no zero-point energy or correction for images. Where it has several, those within 0.1 eV of that one were tested too, and some lower ones, as where its prefactor is large. Its rate adds the waiting time over any of them that lengthens the wait by a quarter or more in some method. An untested one may still be the slowest. A rate is along that one way, and counts no time in any minimum but the start. A hop's end may fall further. A single hop may be undone, so these aren't the activation energies of diffusion. Rates are from harmonic transition-state theory with quantum modes and no thermal expansion, times Skodje and Truhlar's tunnelling factor for a parabolic barrier. A prefactor is one saddle's rate divided by exp(−barrier/kT), so it includes the zero-point energy, which the barrier leaves out. Every method's rate has r²SCAN's prefactor, in which any other mode within 15 cm⁻¹ of zero counts as 15. A hop is a site's lowest of its sort in r²SCAN, even where the defect would sooner ionise. A site has no value where none of that sort was converged, and may have none where its search suggests a lower one, so those that have one needn't be typical. Nor has it one in a method in which the hop is shallow, with a filled level at its start or a counted saddle over the conduction edge or within 0.3 eV of it. Of a site's hops that end with the same sort of bonds among anions, only the lowest counts, and none does where a lower way was left unjoined. Two sites that lead to one form and hop count once. Each quantity is over the sites that have it in all the methods shown, if there are at least four, and a method that lacks over a fifth of its sites isn't shown. Any groups are by the metals about the defect's anion at the start.", "film's_making": "The film is modelled by 8 cubic, periodic and stoichiometric cells of 180 atoms, with no surface and no hydrogen of their own. A learned potential cooled each from a melt, at 10 K/ps from 1,900 to 700 K, at no pressure. r²SCAN relaxed the cells to zero pressure, though a cube keeps a shear stress of about 1 GPa, and aged them: it put a vacancy (neutral, and +2) or a proton at each O, or a hydride beside each metal atom, relaxed, undid that and relaxed again, and kept any form that was over 0.04 eV lower with no O–O or metal–metal bond. A wider search can still find lower ones. A sputtered or ALD film isn't made so, and its structure may differ.", "known_errors": {"hops": "At 14 sites of seven such defects in two compositions, r²SCAN's search was repeated with about twice the starts and paths. Two, of F and Cl in an O's place, found lower starts and hadn't ended. Of the others' 14 lowest barriers, eight stayed within 0.05 eV, and six fell, by 3 to 23%, so a lower hop is often missed. Converged again in cells four times as large, in r²SCAN at the lower cutoff, 13 barriers moved by 0.06 eV (root mean square; 4% of their mean), and one of them by about 20%. Another, which moves 26 atoms, didn't converge there. At the same structures, 94 r²SCAN barriers, none of them O₂'s, differed in VASP by 0.05 eV (root mean square; 4% of their mean), and the oxide ion's by 9%. Against the RPA at the same structures, 131 barriers of F, Cl, N₂ and the oxide ion differed by 8% in r²SCAN, 4% in HSE06, 5% in DD-PBE0 and 14% in HISS (root mean squares, over their mean of 1.3 eV). These defects' prefactors weren't tested, and nor was the harmonic approximation."}, "lab_check": {"hops": "We know of no measured barrier or rate that is surely this defect's, so these values are unchecked."}, "density_g/cm³": 5.82, "sites": "8 in 8 cells, each an O that was chosen at random, apart from its cell's others", "sites_at_which_a_hop_was_found,_by_charge": {"−1": 8}, "the barrier of the lowest hop found at charge −1 (Cl moves to another place), in eV": {"sites": 7, "mean": {"r²SCAN": 1.44, "HSE06": 1.47, "DD-PBE0": 1.48, "HISS": 1.58, "HSE06, relaxed": 1.46}, "standard_deviation": {"r²SCAN": 0.53, "HSE06": 0.54, "DD-PBE0": 0.55, "HISS": 0.58, "HSE06, relaxed": 0.54}, "least": {"r²SCAN": 0.69, "HSE06": 0.71, "DD-PBE0": 0.73, "HISS": 0.84, "HSE06, relaxed": 0.73}, "most": {"r²SCAN": 2.16, "HSE06": 2.27, "DD-PBE0": 2.31, "HISS": 2.47, "HSE06, relaxed": 2.25}}, "log10 of the rate per second of the lowest hop found at charge −1 (Cl moves to another place), at 100 °C": {"sites": 7, "mean": {"r²SCAN": -6.3, "HSE06": -6.7, "DD-PBE0": -7.0, "HISS": -8.3, "HSE06, relaxed": -6.7}, "standard_deviation": {"r²SCAN": 7.7, "HSE06": 7.9, "DD-PBE0": 8.0, "HISS": 8.3, "HSE06, relaxed": 7.8}}, "log10 of the rate per second of the lowest hop found at charge −1 (Cl moves to another place), at 250 °C": {"sites": 7, "mean": {"r²SCAN": -0.8, "HSE06": -1.1, "DD-PBE0": -1.2, "HISS": -2.2, "HSE06, relaxed": -1.0}, "standard_deviation": {"r²SCAN": 5.7, "HSE06": 5.8, "DD-PBE0": 5.8, "HISS": 6.1, "HSE06, relaxed": 5.8}}, "log10 of the rate per second of the lowest hop found at charge −1 (Cl moves to another place), at 400 °C": {"sites": 7, "mean": {"r²SCAN": 2.3, "HSE06": 2.1, "DD-PBE0": 2.0, "HISS": 1.2, "HSE06, relaxed": 2.1}, "standard_deviation": {"r²SCAN": 4.5, "HSE06": 4.6, "DD-PBE0": 4.7, "HISS": 4.9, "HSE06, relaxed": 4.6}}}